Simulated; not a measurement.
{"material": "amorphous Al₅₉Si₄₁ oxynitride with 24% N", "family": "silicate, aluminate and oxynitride glasses", "design": {"Al": 59, "Mg": 0, "Sr": 0, "La": 0, "Y": 0, "Sc": 0, "Ta": 0, "Ti": 0, "nitrogen": 24}, "nominal_atomic_percent": {"Al": 23.39, "Si": 16.25, "O": 45.87, "N": 14.48}, "method": "One small cell of this glass, which a learned potential quenched from the melt. r²SCAN in the DFT code relaxed the atoms without spin, in a cell whose volume the potential had set, and HSE06 was run on the result. A gap lies between a cell's highest filled and lowest empty levels at Γ, so tail and defect states count. The formation energy is from the elements' crystals and O₂ and N₂ molecules, with no correction. The quench is many orders of magnitude faster than any real melt's, and the glass has no hydrogen or pores, so a deposited film may be denser or lighter. This composition may crystallise, unmix or lose nitrogen when it is really melted.", "check_against_measurements": "None of these values has been checked against measurements.", "atoms_in_the_cell": {"Al": 20, "N": 12, "O": 38, "Si": 13}, "shows_crystalline_order": false, "formation_energy_ev_per_atom": -2.509, "r2scan_gap_ev": 3.624, "hse06_gap_ev": 4.566, "relaxation": {"converged": true, "steps": 8, "energy_change_ev": -0.1, "largest_force_left_ev_per_angstrom": 0.058}, "structure_from_the_learned_potential": {"cubic_cell_side_angstrom": 9.971, "positions_angstrom": {"Al": [[7.365, 7.352, 0.098], [2.019, 8.907, 9.633], [1.246, 3.053, 3.414], [2.825, 6.026, 0.48], [4.516, 8.822, 8.725], [9.558, 9.561, 8.785], [2.467, 9.795, 7.172], [8.646, 1.372, 3.806], [3.856, 7.227, 5.883], [7.026, 8.943, 7.949], [9.016, 4.908, 7.849], [1.273, 7.987, 4.686], [0.048, 8.571, 2.062], [9.516, 1.38, 1.299], [7.489, 3.49, 5.961], [6.188, 2.112, 1.003], [7.578, 3.778, 2.719], [5.788, 1.984, 7.833], [7.211, 7.185, 2.78], [4.389, 2.604, 3.085]], "N": [[2.036, 2.766, 9.177], [0.801, 2.671, 1.694], [6.8, 2.512, 9.281], [2.312, 1.594, 6.625], [3.252, 0.18, 9.186], [3.038, 4.292, 6.66], [1.135, 5.313, 0.572], [5.785, 3.128, 6.384], [1.567, 7.884, 2.871], [5.157, 5.931, 6.031], [9.406, 3.846, 9.493], [5.828, 3.804, 2.087]], "O": [[0.541, 9.241, 0.491], [5.777, 0.188, 7.845], [8.143, 8.731, 9.328], [7.165, 7.916, 6.261], [3.865, 7.896, 4.304], [0.37, 1.811, 4.506], [3.071, 7.544, 9.637], [8.034, 3.104, 4.323], [1.26, 4.448, 4.461], [8.622, 9.643, 7.184], [1.113, 9.057, 8.055], [2.682, 1.941, 3.797], [5.956, 7.789, 8.929], [7.227, 6.177, 4.186], [5.311, 1.132, 3.307], [9.255, 1.251, 9.454], [0.509, 5.115, 7.001], [7.967, 2.128, 2.006], [4.211, 4.98, 0.167], [7.765, 5.268, 6.547], [8.622, 4.948, 1.95], [7.859, 0.257, 4.843], [9.526, 8.089, 5.033], [6.376, 8.643, 3.064], [9.449, 0.204, 2.614], [8.493, 6.093, 9.335], [2.094, 6.678, 5.681], [3.991, 9.028, 2.022], [6.039, 0.335, 0.984], [6.332, 6.405, 1.348], [3.777, 6.298, 2.132], [4.295, 3.911, 4.264], [1.845, 9.576, 5.324], [8.572, 7.563, 1.705], [8.577, 2.995, 7.301], [4.063, 2.181, 1.163], [4.196, 2.454, 8.398], [3.737, 8.504, 7.101]], "Si": [[2.754, 2.904, 7.593], [3.271, 7.798, 2.827], [8.394, 2.573, 8.907], [6.768, 6.337, 5.735], [8.398, 9.001, 5.688], [5.446, 9.757, 2.394], [9.363, 5.281, 0.567], [1.668, 5.066, 5.905], [1.047, 3.577, 0.288], [1.839, 1.237, 5.056], [3.37, 1.781, 9.727], [5.129, 5.252, 1.455], [4.627, 4.256, 5.813]]}}, "structure_relaxed_by_dft": {"cubic_cell_side_angstrom": 9.971, "positions_angstrom": {"Al": [[7.361, 7.352, 0.082], [2.016, 8.933, 9.674], [1.233, 3.043, 3.408], [2.794, 5.997, 0.53], [4.589, 8.945, 8.679], [9.56, 9.59, 8.757], [2.449, 9.798, 7.177], [8.613, 1.369, 3.777], [3.858, 7.23, 5.9], [7.054, 8.946, 7.929], [9.019, 4.894, 7.856], [1.277, 7.983, 4.676], [0.052, 8.558, 2.073], [9.596, 1.268, 1.291], [7.5, 3.501, 5.961], [6.16, 2.085, 1.005], [7.575, 3.752, 2.71], [5.79, 2.016, 7.812], [7.227, 7.161, 2.757], [4.405, 2.601, 3.13]], "N": [[2.039, 2.788, 9.167], [0.833, 2.614, 1.68], [6.772, 2.502, 9.288], [2.29, 1.595, 6.626], [3.262, 0.185, 9.198], [3.051, 4.289, 6.637], [1.113, 5.266, 0.626], [5.797, 3.146, 6.374], [1.574, 7.884, 2.87], [5.171, 5.952, 6.025], [9.386, 3.827, 9.524], [5.827, 3.797, 2.09]], "O": [[0.539, 9.378, 0.538], [5.801, 0.201, 7.824], [8.181, 8.695, 9.281], [7.183, 7.938, 6.259], [3.857, 7.906, 4.322], [0.364, 1.789, 4.481], [2.949, 7.519, 9.729], [8.02, 3.105, 4.324], [1.258, 4.437, 4.46], [8.621, 9.695, 7.162], [1.115, 9.059, 8.084], [2.688, 1.96, 3.815], [5.962, 7.834, 8.915], [7.233, 6.194, 4.188], [5.334, 1.129, 3.272], [9.243, 1.261, 9.44], [0.519, 5.082, 7.016], [8.003, 2.1, 2.018], [4.185, 4.968, 0.173], [7.777, 5.282, 6.536], [8.581, 4.954, 1.961], [7.818, 0.288, 4.851], [9.527, 8.126, 5.014], [6.401, 8.626, 3.053], [9.41, 0.151, 2.654], [8.485, 6.073, 9.341], [2.093, 6.669, 5.682], [4.008, 9.005, 2.022], [6.054, 0.3, 0.966], [6.314, 6.417, 1.327], [3.786, 6.275, 2.157], [4.309, 3.947, 4.261], [1.847, 9.57, 5.324], [8.581, 7.557, 1.665], [8.562, 3.02, 7.325], [4.088, 2.161, 1.149], [4.182, 2.437, 8.374], [3.733, 8.517, 7.117]], "Si": [[2.754, 2.912, 7.576], [3.287, 7.786, 2.834], [8.365, 2.579, 8.926], [6.78, 6.358, 5.732], [8.4, 9.043, 5.672], [5.457, 9.737, 2.379], [9.343, 5.258, 0.583], [1.669, 5.058, 5.9], [1.018, 3.552, 0.281], [1.833, 1.23, 5.046], [3.367, 1.795, 9.727], [5.12, 5.244, 1.451], [4.643, 4.275, 5.81]]}}, "run_times": ["a learned potential's quench at 7 K/ps in LAMMPS, 4 melts to a run, 4 runs (401 atoms): 4,777 to 6,137 s each on 4 vCPUs (AMD EPYC).", "a learned potential's quench of 6 small cells in LAMMPS (83 atoms): 345 s on 4 vCPUs (AMD EPYC).", "r²SCAN relaxation, 6 runs (78 to 83 atoms): 15 to 49 s each on 16 vCPUs (AMD EPYC).", "r²SCAN single point, 6 runs (78 to 83 atoms): 5 to 12 s each on 16 vCPUs (AMD EPYC, Intel Xeon).", "HSE06 single point, 6 runs (78 to 83 atoms): 12 to 23 s each on 16 vCPUs (AMD EPYC)."]}